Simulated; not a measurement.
{"formula": "BeSnN2", "space_group": "Pna2_1", "property": "orbital make-up of the electronic states", "method": {"name": "r²SCAN, with Löwdin's projections of the states", "program": "our DFT code", "known_error": "In our tests on 61 crystals, our DFT code and VASP agreed within 0.05 eV on a centre and 1 point on a share nine times in ten, but another choice of orbitals often changes a share by 10 to 60% of itself, and typically moves a centre by 0.1 eV, or by 0.3 for an early metal's d and 0.7 for a metal's p."}, "notes": ["Our DFT code projects the states on free atoms' orbitals, made orthogonal by Löwdin's method, and our own script averages over energy, so counts and shares are approximate.", "A shell's centre is the mean energy of the middle 80% of its filled states, over all its element's atoms, and its marks are the means around their 10% and 90% points. Its count includes its share of the bonds, so a formally empty shell has one too.", "What a shell has below the lowest energy that is counted, as in the 2s bands of N, O and F, is left out, so its count can be short.", "Energies are from the valence-band top, and states are counted down to −12 eV, or −17 for Sn 5s. A shell may have gaps between its marks, so its centre is a mean and needn't be a level. Weight in a distant band can pull a mark far out, and the centre too.", "The shares of the highest filled and the lowest empty state are means over any states that are degenerate with them. Those within 0.3 eV can differ, since a flatter band nearby can outweigh that state.", "These states are calculated without spin–orbit coupling, which would split Sn 5p.", "The remaining notes are on the crystal's structure and ground state.", "The gap in r²SCAN is typically 20 to 30% too narrow, by our tests."], "caution": "Some of these results are doubtful; see the notes after them.", "structure": {"cell": {"a": 5.502, "b": 6.236, "c": 5.101}, "sites": [["Be", "4a", 0.0747, 0.1244, 0], ["Sn", "4a", 0.1036, 0.6223, 0.0032], ["N", "4a", 0.0527, 0.1014, 0.6532], ["N", "4a", 0.1032, 0.6472, 0.5959]], "relaxed_in": "r²SCAN", "starting_structure": "a guess, made by putting other elements into another crystal's structure, and relaxing or resizing it with learned potentials"}, "values": {"filled_shells": {"Sn 5s": {"electrons_per_atom": 0.9, "centre_eV": -7.62, "lower_mark_eV": -15.4, "upper_mark_eV": -3.7}, "Sn 5p": {"electrons_per_atom": 1.1, "centre_eV": -3.38, "lower_mark_eV": -5.9, "upper_mark_eV": -1.3}, "N 2p": {"electrons_per_atom": 4.2, "centre_eV": -2.79, "lower_mark_eV": -5.9, "upper_mark_eV": -0.9}}, "shares_within_0.3_eV_of_the_valence_band_top_percent": {"N 2p": 93, "Sn 5p": 2, "the rest": 5}, "shares_within_0.3_eV_of_the_conduction_band_bottom_percent": {"N 2p": 31, "Sn 5s": 25, "Sn 5p": 2, "the rest": 42}, "shares_of_the_highest_filled_state_percent": {"N 2p": 95, "Sn 5p": 1, "the rest": 4}, "shares_of_the_lowest_empty_state_percent": {"Sn 5s": 28, "N 2p": 26, "the rest": 46}}, "ground_state": {"method": "r²SCAN", "program": "our DFT code", "energy_above_hull_meV_per_atom": 57, "magnetic_order": "none"}, "notes_on_the_results": {"notes": ["The rest of the states lies in shells that aren't named, such as most elements' outer s, or in no orbital, as between the atoms. At the conduction-band bottom it is so large that the named shells are a poor description."]}, "run_times": {"this_property": ["Our DFT code, r²SCAN single point with density of states (16 atoms, 100 k-points, 990-point k-mesh for the density of states): 18 s on 16 vCPUs (AMD EPYC)."]}}